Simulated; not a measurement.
{"formula": "Ba4CaCu3O9", "space_group": "Pm-3n", "property": "phonon spectrum", "method": {"name": "harmonic phonons by finite displacements in r²SCAN", "program": "The DFT code for the forces and phonopy 4.13 for the interpolation, with our own scripts for the force constants and sums", "known_error": "In our tests on crystals that r²SCAN makes metals without moments, the entropy at 298 K was typically 2% from the measured one and at worst 13% too low (13 crystals), the highest optical frequency at Γ, without any longitudinal shift, typically 4% and at worst 14% (14), and the zone's boundary wasn't tested."}, "notes": ["The force constants are from frozen waves at 4 distinct wavevectors, on a superlattice that is at least 16 Å across.", "The electrons are smeared by 0.15 eV, which weakens any anomaly that comes from the Fermi surface.", "The sums over the modes are given whether or not the crystal survives to each temperature, and leave out anharmonicity, thermal expansion and the electrons' part.", "The k-points can move a metal's low modes far: in our tests a denser mesh raised one by half in one metal, and made a large imaginary one real in another.", "An instability that the Fermi surface causes between the calculated wavevectors could be missed, as could a weak one to a uniform strain.", "The Debye temperature is that of a Debye spectrum with the same mean frequency, and can lie far from the usual one, which rests on the sound waves.", "The dispersion's lines are in the reciprocal axes of the conventional cell, and run from Γ up to the wave that doubles the primitive cell. A point with * is interpolated, which is least sure for the lowest branches, and can make a real mode imaginary. Only the lowest and the highest modes are listed, and … stands for the rest."], "caution": "Some of these results are doubtful; see the notes after them.", "values": {"has_imaginary_modes": false, "highest_frequency_cm-1": 767, "optical_frequencies_at_gamma_cm-1": [78, 78, 80, 80, 80, 83, 83, 83, 90, 103, 103, 103, 110, 110, 110, 116, 116, 116, 126, 126, 126, 126, 126, 126, 130, 130, 132, 133, 133, 133, 150, 150, 150, 158, 158, 158, 163, 163, 163, 164, 164, 164, 181, 181, 181, 191, 191, 191, 202, 202, 202, 224, 224, 224, 231, 231, 231, 250, 250, 250, 270, 270, 270, 287, 287, 287, 315, 315, 315, 316, 316, 316, 318, 318, 318, 329, 329, 332, 362, 362, 362, 374, 374, 374, 395, 395, 395, 633, 633, 636, 636, 689, 689, 689, 695, 695, 695, 702, 707], "frequencies_at_zone_boundary_cm-1": {"X": [49, 49, 58, 58, 78, 78, 84, 84, 90, 90, 95, 95, 96, 96, 102, 102, 110, 110, 113, 113, 113, 113, 118, 118, 125, 125, 128, 128, 133, 133, 139, 139, 144, 144, 155, 155, 160, 160, 162, 162, 164, 164, 174, 174, 174, 174, 183, 183, 187, 187, 188, 188, 206, 206, 218, 218, 227, 227, 240, 240, 252, 252, 256, 256, 268, 268, 269, 269, 269, 269, 292, 292, 312, 312, 313, 313, 318, 318, 330, 330, 339, 339, 368, 368, 369, 369, 369, 369, 396, 396, 633, 633, 643, 643, 657, 657, 692, 692, 693, 693, 737, 737], "M": [66, 66, 68, 74, 77, 77, 80, 85, 89, 92, 95, 95, 99, 99, 104, 105, 106, 106, 106, 107, 109, 110, 115, 120, 120, 127, 129, 133, 133, 134, 141, 142, 142, 156, 156, 159, 160, 162, 164, 164, 164, 167, 171, 173, 173, 181, 181, 191, 191, 193, 193, 196, 196, 208, 208, 209, 213, 223, 238, 238, 251, 254, 254, 255, 262, 262, 264, 264, 269, 271, 272, 272, 279, 292, 292, 311, 311, 313, 318, 330, 338, 338, 352, 369, 369, 369, 372, 372, 382, 397, 640, 642, 643, 643, 643, 643, 687, 687, 692, 692, 754, 754], "R": [84, 84, 84, 84, 84, 84, 90, 90, 90, 90, 98, 98, 98, 98, 98, 98, 100, 100, 100, 100, 100, 100, 113, 113, 127, 127, 127, 127, 127, 127, 153, 153, 153, 153, 153, 153, 169, 169, 169, 169, 169, 169, 182, 182, 182, 182, 182, 182, 184, 184, 184, 184, 208, 208, 208, 208, 208, 208, 212, 212, 254, 254, 254, 254, 268, 268, 268, 268, 268, 268, 271, 271, 271, 271, 271, 271, 289, 289, 330, 330, 330, 330, 330, 330, 380, 380, 380, 380, 380, 380, 641, 641, 641, 641, 641, 641, 687, 687, 687, 687, 767, 767]}, "dispersion_cm-1": {"(ζ, 0, 0)": {"ζ = 0": [0, 0, 0, 78, 78, 80, 80, 80, 83, 83, 83, 90, 103, 103, 103, 109, 109, 109, 116, 116, 116, 126, 126, 126, 126, 126, 126, 130, 130, 132, 133, 133, 133, 150, 150, 150, 158, 158, 158, "…", 636, 636, 689, 689, 689, 695, 695, 695, 702, 707], "ζ = 1/4*": [27, 27, 54, 74, 74, 78, 79, 82, 84, 85, 85, 93, 101, 101, 105, 109, 109, 112, 113, 115, 115, "…", 671, 690, 690, 694, 694, 725, 726], "ζ = 1/2": [49, 49, 58, 58, 79, 79, 84, 84, 90, 90, 95, 95, 96, 96, 102, 102, 110, 110, 113, 113, 113, 113, 118, 118, 125, 125, 128, 128, 133, 133, "…", 643, 643, 657, 657, 692, 692, 693, 693, 737, 737]}, "(ζ, ζ, 0)": {"ζ = 0": [0, 0, 0, 78, 78, 80, 80, 80, 83, 83, 83, 90, 103, 103, 103, 109, 109, 109, 116, 116, 116, 126, 126, 126, 126, 126, 126, 130, 130, 132, 133, 133, 133, 150, 150, 150, 158, 158, 158, "…", 636, 636, 689, 689, 689, 695, 695, 695, 702, 707], "ζ = 1/4*": [38, 45, 69, 74, 76, 78, 79, 81, 83, 84, 88, 94, 98, 100, 107, "…", 691, 692, 694, 737, 738], "ζ = 1/2": [66, 66, 68, 74, 77, 77, 80, 85, 89, 92, 95, 95, 99, 99, 104, 105, 106, 106, 107, 107, "…", 643, 643, 643, 687, 687, 692, 692, 754, 754]}, "(ζ, ζ, ζ)": {"ζ = 0": [0, 0, 0, 78, 78, 80, 80, 80, 83, 83, 83, 90, 103, 103, 103, 109, 109, 109, 116, 116, 116, 126, 126, 126, 126, 126, 126, 130, 130, 132, 133, 133, 133, 150, 150, 150, 158, 158, 158, "…", 636, 636, 689, 689, 689, 695, 695, 695, 702, 707], "ζ = 1/4*": [52, 52, 76, 79, 79, 80, 82, 83, 83, 84, 84, 95, 95, 104, 104, 107, 107, 108, 110, 110, 112, 112, 116, "…", 657, 689, 689, 691, 691, 746, 747], "ζ = 1/2": [84, 84, 84, 84, 84, 84, 90, 90, 90, 90, 98, 98, 98, 98, 98, 98, 100, 100, 100, 100, 100, 100, 113, 113, 127, 127, 127, 127, 127, 127, 153, 153, 153, 153, 153, 153, 169, 169, 169, 169, 169, 169, 182, 182, 182, 182, 182, 182, 184, 184, 184, 184, 208, 208, 208, 208, 208, 208, 212, 212, 254, 254, 254, 254, 268, 268, 268, 268, 268, 268, 271, 271, 271, 271, 271, 271, "…", 330, 330, 330, 330, 330, 330, 380, 380, 380, 380, 380, 380, 641, 641, 641, 641, 641, 641, 687, 687, 687, 687, 767, 767]}}, "density_of_states": {"bin_width_cm-1": 40, "percent_of_modes": [0, 5, 18, 13, 14, 8, 9, 9, 3, 7, 0, 0, 0, 0, 0, 3, 3, 4, 2, 0]}, "mean_frequency_cm-1": 254, "mean_frequency_by_element_cm-1": {"Ba": 102, "Ca": 269, "Cu": 233, "O": 327}, "debye_temperature_of_the_mean_frequency_K": 488, "widest_gap_cm-1": 236, "branch_groups": [{"branches": 90, "range_cm-1": [0, 397], "kinetic_energy_percent": {"O": 48, "Ba": 27, "Cu": 18}}, {"branches": 10, "range_cm-1": [633, 695], "kinetic_energy_percent": {"O": 88, "Cu": 11}}, {"branches": 2, "range_cm-1": [701, 767], "kinetic_energy_percent": {"O": 83, "Cu": 17}}], "zero_point_energy_meV_per_atom": 47.3, "vibrational_free_energy_meV_per_atom": {"50 K": 47, "100 K": 44, "200 K": 30, "298 K": 6, "600 K": -106, "1000 K": -313}, "vibrational_entropy_J_per_K_mol_atoms": {"50 K": 2.3, "100 K": 8.2, "200 K": 19.1, "298 K": 27.2, "600 K": 43.2, "1000 K": 55.6}, "isochoric_heat_capacity_J_per_K_mol_atoms": {"50 K": 5.2, "100 K": 12.2, "200 K": 18.8, "298 K": 21.4, "600 K": 23.9, "1000 K": 24.5}, "isochoric_specific_heat_at_298_K_J_per_g_K": 0.395, "mean_on_site_force_constant_N_per_m": {"Ba": 93, "Ca": 183, "Cu": 294, "O": 134}, "rms_displacement_along_one_axis_at_298_K_Å": {"Ba": 0.082, "Ca": 0.068, "Cu": 0.073, "O": 0.105}, "rms_displacement_along_one_axis_at_0_K_Å": {"Ba": 0.036, "Ca": 0.042, "Cu": 0.039, "O": 0.066}}, "structure": {"cell": {"a": 8.058}, "sites": [["Ba", "8e", 0.25, 0.25, 0.25], ["Ca", "2a", 0, 0, 0], ["Cu", "6b", 0, 0.5, 0.5], ["O", "6c", 0.25, 0, 0.5], ["O", "12f", 0.2785, 0, 0]], "relaxed_in": "r²SCAN", "starting_structure": "a guess, made by putting other elements into another crystal's structure, and relaxing or resizing it with learned potentials"}, "ground_state": {"method": "r²SCAN", "program": "dft", "energy_above_hull_meV_per_atom": 15, "magnetic_order": "none"}, "notes_on_the_results": {"notes": ["The zone's boundary is listed only where a wave doubles the cell. The softest mode there has 67% of its kinetic energy on Ba, 16% on O and 15% on Cu, and moves the atoms mostly across the wavevector. O moves furthest.", "It's calculated as a metal, without LO–TO splitting, so if the real crystal has a gap, the top of each band of modes may be too low.", "The remaining notes are on the crystal's structure and ground state.", "By the formula's charges, there are holes on its Cu or its anions, which r²SCAN may spread too far. So the real crystal may have moments or a gap, as most other salts with such holes do in our calculations."]}, "run_times": {"this_property": ["r²SCAN single point, 29 runs: from 11 s (34 atoms, 128 k-points) to 3.2 min (68 atoms, 64 k-points) on 16 vCPUs, summing to 57 min.", "phonopy, phonon spectrum and thermal properties from given force constants (34 atoms): 3 s on 4 vCPUs (Intel Xeon).", "phonopy, phonon density of states from given force constants (34 atoms): 3 s on 4 vCPUs (Intel Xeon).", "phonopy, phonon dispersion from given force constants (34 atoms): 2 s on 4 vCPUs (Intel Xeon).", "Together these used 15 vCPU-hours."]}}